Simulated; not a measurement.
{"series": "Pairs of Zn on a site of Sn with a defect on a site of Sn in rutile SnO2, at the charge -1", "what_changes": "the partner", "about": "These values are gathered from the members' own records, and the series may have further members that aren't given here. A pair of members is compared in the methods that have both. The methods disagree on it if two put it in opposite orders, each by more than any stated margin, and it's otherwise too close to tell if one is within that margin. Signs are counted likewise. A percentage is null where the mean size is within the margin. Agreement between methods doesn't show that they're right.", "quantities": [{"quantity": "the relaxation volume with the Fermi level tied to the valence band's edge, in Å³", "methods_and_checks": ["Plane-wave PAW DFT, from supercells' stresses, with each method on its own lattice. Against measurements, and as a share of their mean size, HSE06 missed the volumes of 12 dopants in Si, Ge, GaAs and diamond by 20% on average, the pressure shifts of 16 levels in Si, Ge, GaAs and InP by 19%, and the traceless dipoles of 6 defects in Si and diamond by 26%, with every clear sign right. Most of those levels' shifts are largely the band's own. No other host was checked, and so no oxide or nitride."], "members": [{"member": "Nb on a site of Sn", "HSE06": -0.1, "DD-r²SCAN": 0.0, "r²SCAN": -0.4, "HSEsol": -0.4}, {"member": "Sb on a site of Sn", "HSE06": -1.2, "DD-r²SCAN": -1.5, "r²SCAN": -1.7, "HSEsol": -1.7}, {"member": "Ta on a site of Sn", "HSE06": -0.1, "DD-r²SCAN": -0.1, "r²SCAN": -0.8, "HSEsol": -0.5}], "agreement": {"margin": 0.7, "all methods": {"on_each_member's_sign": {"agree": 1, "disagree": 0, "too_close_to_tell": 2}, "on_each_pair's_order": {"agree": 2, "disagree": 0, "too_close_to_tell": 1}}, "DD-r²SCAN against HSE06": {"on_each_member's_sign": {"agree": 1, "disagree": 0, "too_close_to_tell": 2}, "on_each_pair's_order": {"agree": 2, "disagree": 0, "too_close_to_tell": 1}, "mean_difference": -0.0667, "mean_absolute_difference_as_percent_of_the_mean_size": null, "mean_absolute_difference_in_changes_between_members_as_percent_of_their_mean_size": 36.4}, "r²SCAN against HSE06": {"on_each_member's_sign": {"agree": 1, "disagree": 0, "too_close_to_tell": 2}, "on_each_pair's_order": {"agree": 2, "disagree": 0, "too_close_to_tell": 1}, "mean_difference": -0.5, "mean_absolute_difference_as_percent_of_the_mean_size": null, "mean_absolute_difference_in_changes_between_members_as_percent_of_their_mean_size": 36.4}, "HSEsol against HSE06": {"on_each_member's_sign": {"agree": 1, "disagree": 0, "too_close_to_tell": 2}, "on_each_pair's_order": {"agree": 2, "disagree": 0, "too_close_to_tell": 1}, "mean_difference": -0.4, "mean_absolute_difference_as_percent_of_the_mean_size": null, "mean_absolute_difference_in_changes_between_members_as_percent_of_their_mean_size": 18.2}}}]}